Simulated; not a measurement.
{"series": "Pairs of In on a site of Ga with a defect on a site of N in wurtzite GaN, at the charge 0", "what_changes": "the partner", "about": "These values are gathered from the members' own records, and the series may have further members that aren't given here. A pair of members is compared in the methods that have both. The methods disagree on it if two put it in opposite orders, each by more than any stated margin, and it's otherwise too close to tell if one is within that margin. Signs are counted likewise. A percentage is null where the mean size is within the margin. Agreement between methods doesn't show that they're right.", "quantities": [{"quantity": "the relaxation volume, in Å³", "methods_and_checks": ["Plane-wave PAW DFT, from supercells' stresses, with each method on its own lattice. Against measurements, and as a share of their mean size, HSE06 missed the volumes of 12 dopants in Si, Ge, GaAs and diamond by 20% on average, the pressure shifts of 16 levels in Si, Ge, GaAs and InP by 19%, and the traceless dipoles of 6 defects in Si and diamond by 26%, with every clear sign right. Most of those levels' shifts are largely the band's own. No other host was checked, and so no oxide or nitride."], "members": [{"member": "F on a site of N", "HSE06": 11.2, "DD-r²SCAN": 10.8, "r²SCAN": 11.1}, {"member": "a vacancy of N", "HSE06": 4.4, "DD-r²SCAN": 4.2, "r²SCAN": 4.4}], "agreement": {"margin": 0.7, "all methods": {"on_each_member's_sign": {"agree": 2, "disagree": 0}, "on_each_pair's_order": {"agree": 1, "disagree": 0}}, "DD-r²SCAN against HSE06": {"on_each_member's_sign": {"agree": 2, "disagree": 0}, "on_each_pair's_order": {"agree": 1, "disagree": 0}, "mean_difference": -0.3, "mean_absolute_difference_as_percent_of_the_mean_size": 3.8, "mean_absolute_difference_in_changes_between_members_as_percent_of_their_mean_size": 2.9}, "r²SCAN against HSE06": {"on_each_member's_sign": {"agree": 2, "disagree": 0}, "on_each_pair's_order": {"agree": 1, "disagree": 0}, "mean_difference": -0.05, "mean_absolute_difference_as_percent_of_the_mean_size": 0.6, "mean_absolute_difference_in_changes_between_members_as_percent_of_their_mean_size": 1.5}}}]}